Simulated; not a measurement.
{"property": "nucleation of a metal on a surface: a small cluster, flat against heaped", "metal": "Mg", "atoms": 4, "substrate": "Ru(0001)", "series": ["Mg clusters on Ru(0001), by the number of atoms", "Clusters of 4 atoms on Ru(0001), by the metal", "Clusters of 4 Mg atoms, by the substrate"], "slab": "The slab was cut from the bulk crystal, and its lowest 32 atoms are held. Its cell has 64 atoms.", "method": "Plane-wave PAW DFT, with a dipole correction, a 3×3 k-mesh and 0.15 eV of Gaussian smearing, from which the energies are extrapolated to none. r²SCAN+rVV10 (cutoff 450 eV) chose the structures. RPBE (420 eV) and PBEsol (420 eV) relaxed those again wherever they give a value, with no wider search. Each of these has its own lattice constant, with r²SCAN+rVV10's c/a. In the DFT code each final energy had a search for lower electronic states with collinear spins, which doesn't try every magnetic order. There is no spin–orbit, zero-point or thermal term, and no vibrations were calculated. The free atom is in each method's lowest state, which needn't be the real atom's.", "search": "The learned potentials PET-MAD-S v1.6.0 and PET-OMat-S v1.0.0 (with D3) relaxed 200 random, grown and altered starts, and any that split or came within 4.3 Å of its periodic image was dropped. r²SCAN+rVV10 at 450 eV on a 2×2 k-mesh shifted off Γ began to relax 14 of their low structures, and went on with 8, of which 4 had the full settings. A potential also chose some of the relaxations' steps, but every structure here ends on DFT's own forces (at most 0.06 eV/Å, or 0.08 in the other relaxed methods).", "definitions": "A cluster is heaped if an atom sits on top of others, or stands over 1.2 Å above one and clearly further from the slab, so an upright one counts. Any other is called flat, and can be tilted, puckered or even three-dimensional. Either may be a saddle. One under which a bond of the slab has parted counts apart, as reacted. Reactions, alloying and defects weren't searched for. But for their difference, the energies are of the lower of flat and heaped, and a positive binding is a gain.", "known_errors": "This method missed our own marks against measurements. In r²SCAN+rVV10, dimers' binding on metals had a median error of 47% (0.09 eV; always guessing the measured median gives 34%), too strong in 6 of 14, with the right sign in 10 of 11 changes over 0.1 eV. Lone atoms' binding, nearly all on metals, had a median error of 26% (0.53 eV; always guessing the measured median gives 15%), too strong in 21 of 26, with the right sign in 48 of 62 changes over 0.1 eV. Whether the flat cluster of six is the lower gave the observed wetting in 50 of 59 pairs, and wrongly said 'wets' in 9 and 'does not wet' in 0, while guessing that metals alone are wetted gets 50. No nitride, silica or passivated face was among these. A search of twice the effort from another seed, on 25 random pairs of this sort, ended over 0.1 eV lower for 8 of 129 structures and as much higher for 1 (by at most 1.2 eV, or 11% of that one's binding against free atoms). It found 6 forms that the first hadn't, and missed 3. With a denser mesh (and a metal one layer thicker) or a wider sheet, the binding per atom of 12 clusters of four against free atoms moved by at most 0.09 eV (2%). Heaped less flat moved by at most 0.11 eV (10% of its mean size), but for one case whose new search missed the lowest heap, by 2.0 eV.", "doubts": ["Some of these results are doubtful; see the notes after them."], "energies_eV": {"heaped less flat, for the whole cluster (positive if flat is lower)": {"r²SCAN+rVV10": 1.67, "RPBE": 1.27, "PBEsol": 1.59}, "binding per atom, against lone adatoms": {"r²SCAN+rVV10": -0.11, "RPBE": -0.07, "PBEsol": -0.12}, "binding of the last atom, against a lone adatom": {"r²SCAN+rVV10": -0.18, "RPBE": -0.11, "PBEsol": -0.19}, "energy per atom over the bulk metal": {"r²SCAN+rVV10": -0.77, "RPBE": -0.57, "PBEsol": -0.76}, "binding per atom, against free atoms": {"r²SCAN+rVV10": 2.59, "RPBE": 1.91, "PBEsol": 2.48}, "binding against two clusters, of 2 and 2 atoms": {"r²SCAN+rVV10": -0.23, "RPBE": -0.14, "PBEsol": -0.25}}, "agreement_on_the_sign": {"heaped less flat, for the whole cluster (positive if flat is lower)": "all 3 methods agree", "binding per atom, against lone adatoms": "all 3 methods agree"}, "structures_in_r²SCAN+rVV10": {"surface_cell_ang": [[10.79, 0.0], [5.39, 9.34]], "flat": {"shape": "planar", "raised_atoms": 0, "distances_between_neighbours_ang": [3.09, 3.09, 3.17, 3.19, 3.19], "each_atom's_nearest_in_the_slab_ang": ["Ru 2.66, Ru 2.70, Ru 2.82", "Ru 2.63, Ru 2.64, Ru 2.87", "Ru 2.57, Ru 2.78, Ru 2.78", "Ru 2.66, Ru 2.70, Ru 2.82"], "heights_over_the_clean_slab's_highest_atom_but_H_ang": [2.24, 2.18, 2.2, 2.24], "largest_move_of_a_slab_atom_but_H_ang": 0.08, "bader_charge_e": 4.55, "atoms'_Hirshfeld_moments_muB": [0.0, 0.0, 0.0, 0.0], "moment_of_the_cell_muB": 0.0, "work_function_eV": 3.56, "binding_within_the_cluster_lifted_off_and_frozen_eV": 0.86, "binding_of_that_frozen_cluster_to_the_slab_eV": 9.49, "distance_to_its_periodic_image_ang": 6.7, "atoms_from_its_middle_ang": ["Mg -1.59 0.03 0.03", "Mg 0.00 -2.74 -0.03", "Mg -0.01 2.68 -0.02", "Mg 1.59 0.03 0.03"], "nearest_slab_atoms_ang": ["Ru 0.00 3.97 -2.25", "Ru 1.42 -3.13 -2.22", "Ru -1.42 -3.13 -2.22", "Ru -2.74 -0.81 -2.22", "Ru 2.74 -0.81 -2.22", "Ru 1.37 1.58 -2.17", "Ru -1.37 1.58 -2.17", "Ru 0.00 -0.80 -2.15"]}, "heaped": {"shape": "three-dimensional", "raised_atoms": 1, "distances_between_neighbours_ang": [3.05, 3.06, 3.06, 3.25, 3.25, 3.26], "each_atom's_nearest_in_the_slab_ang": ["Ru 2.58, Ru 2.78, Ru 2.79", "Ru 2.58, Ru 2.78, Ru 2.78", "Ru 2.58, Ru 2.78, Ru 2.79", "Ru 4.84"], "heights_over_the_clean_slab's_highest_atom_but_H_ang": [2.2, 2.2, 2.2, 4.61], "largest_move_of_a_slab_atom_but_H_ang": 0.08, "bader_charge_e": 3.16, "atoms'_Hirshfeld_moments_muB": [0.1, 0.1, 0.1, 0.2], "moment_of_the_cell_muB": 1.1, "work_function_eV": 3.4, "binding_within_the_cluster_lifted_off_and_frozen_eV": 1.69, "binding_of_that_frozen_cluster_to_the_slab_eV": 6.99, "distance_to_its_periodic_image_ang": 7.5, "atoms_from_its_middle_ang": ["Mg -1.63 -0.94 -0.60", "Mg 1.63 -0.94 -0.60", "Mg 0.00 1.88 -0.60", "Mg 0.00 0.00 1.81"], "nearest_slab_atoms_ang": ["Ru 0.00 3.18 -2.83", "Ru -2.76 -1.60 -2.83", "Ru 2.76 -1.60 -2.83", "Ru -1.38 0.79 -2.77", "Ru 1.38 0.79 -2.77", "Ru 0.00 -1.60 -2.77"]}}, "lone_adatom": {"binding_against_the_free_atom_eV": {"r²SCAN+rVV10": 2.7, "RPBE": 1.97, "PBEsol": 2.6}, "in_r²SCAN+rVV10": {"each_atom's_nearest_in_the_slab_ang": ["Ru 2.67, Ru 2.67, Ru 2.67"], "heights_over_the_clean_slab's_highest_atom_but_H_ang": [2.12], "largest_move_of_a_slab_atom_but_H_ang": 0.06, "bader_charge_e": 1.23, "atoms'_Hirshfeld_moments_muB": [0.0], "moment_of_the_cell_muB": 0.0, "work_function_eV": 4.25}}, "free_atom's_unpaired_electrons": {"r²SCAN+rVV10": 0.0, "RPBE": 0.0, "PBEsol": 0.0}, "bulk_metal_cohesive_energy_eV": {"r²SCAN+rVV10": 1.82, "RPBE": 1.33, "PBEsol": 1.72}, "clean_slab_in_r²SCAN+rVV10": {"work_function_eV": 5.15}, "other_runs": "Those of the lone adatom, the clean slab and the other references are in this pair's record of two atoms, and each smaller cluster's in its own.", "notes_on_the_results": {"doubts": ["The program questioned the state or energy of the lone adatom in r²SCAN+rVV10 (unconfirmed_nonmagnetic_state), the flat cluster of 3 in r²SCAN+rVV10 (unconfirmed_nonmagnetic_state), the heaped cluster of 3 in r²SCAN+rVV10 (density_in_vacuum, unconfirmed_nonmagnetic_state), the heaped cluster of 3 in RPBE (density_in_vacuum), the heaped cluster of 3 in PBEsol (density_in_vacuum) and the flat cluster in r²SCAN+rVV10 (unconfirmed_nonmagnetic_state)."]}, "run_times": ["search for a cluster's structures on the learned potential PET-MAD-S v1.6.0 (68 atoms): 412 s on 8 vCPUs (AMD EPYC).", "search for a cluster's structures on the learned potential PET-OMat-S v1.0.0 (68 atoms): 307 s on 8 vCPUs (AMD EPYC).", "r²SCAN+rVV10 points of a first look at a cluster (first steps chosen on PET-MAD-S v1.6.0, corrected to them), in the DFT code, 7 runs (68 atoms): 107 to 177 s each on 8 vCPUs (AMD EPYC 9755, Intel Xeon).", "r²SCAN+rVV10 points of a first look at a cluster (first steps chosen on PET-OMat-S v1.0.0, corrected to them), in the DFT code, 7 runs (68 atoms): 76 to 234 s each on 8 vCPUs (AMD EPYC, AMD EPYC 9755, Intel Xeon).", "r²SCAN+rVV10 points that relax a cluster (first steps chosen on PET-OMat-S v1.0.0, corrected to them), in the DFT code, 2 runs (68 atoms): 134 to 526 s each on 8 vCPUs (Intel Xeon).", "r²SCAN+rVV10 points that relax a cluster, with the search for lower states (first steps chosen on PET-MAD-S v1.6.0, corrected to them), in the DFT code, 2 runs (68 atoms): 2,988 to 3,776 s each on 16 vCPUs (Intel Xeon, Intel Xeon 6975P-C).", "r²SCAN+rVV10 points that relax a cluster, with the search for lower states (first steps chosen on PET-OMat-S v1.0.0, corrected to them), in the DFT code, 2 runs (68 atoms): 3,068 to 3,141 s each on 16 vCPUs (Intel Xeon).", "RPBE points that relax a cluster, with the search for lower states (first steps chosen on PET-MAD-S v1.6.0, corrected to them), in the DFT code (68 atoms): 263 s on 16 vCPUs (AMD EPYC).", "PBEsol points that relax a cluster, with the search for lower states (first steps chosen on PET-MAD-S v1.6.0, corrected to them), in the DFT code (68 atoms): 257 s on 16 vCPUs (AMD EPYC).", "r²SCAN+rVV10 single points of a cluster lifted off its slab, with the search for lower states, in the DFT code, 2 runs (4 atoms): 57 to 83 s each on 8 vCPUs (AMD EPYC 9755, Intel Xeon).", "RPBE points that relax a cluster, with the search for lower states (first steps chosen on PET-OMat-S v1.0.0, corrected to them), in the DFT code (68 atoms): 387 s on 16 vCPUs (Intel Xeon).", "PBEsol points that relax a cluster, with the search for lower states (first steps chosen on PET-OMat-S v1.0.0, corrected to them), in the DFT code (68 atoms): 341 s on 16 vCPUs (AMD EPYC 9755)."]}